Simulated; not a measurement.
{"material": "C2/m BiSe₂(100) on F-43m BAs(110)", "family": "junctions of semiconductors and insulators", "design": {"substrate": "BAs", "film": "BiSe2", "fit": 1}, "method": "One abrupt interface between two stoichiometric slabs in vacuum, at 0 K, with the film strained to the substrate. Indices are on the axes of each space group's standard setting. Each crystal was relaxed beforehand in r²SCAN+rVV10 in VASP. The learned potential PET-MAD ranked its faces and endings, and with D3 chose the arrangement, and but for magnetic metals and some other magnets set the film's thinning and inner displacements and each slab's far face, which DFT holds as they are. r²SCAN+rVV10 in our DFT code (PAW, 480 eV, dipole correction) relaxed up to 6 Å on each side of the interface, and the same atoms of each slab alone, for up to three pairs of endings. The values are those of the pair with the highest work of separation less the cost of its two cuts, which is the potential's less what the bare slabs gain in DFT. That pair's bare film is then compared, by its shape, with a table, made once beforehand, of the substrates that this library's calculations relaxed for the same cut of its face. Here the most like of them lies clearly above the lowest in a cell that tiles this one, of those with no more paired anions. So the film is also started from that lowest slab, strained to fit, and relaxed and run in the same way as the search's. It ends 0.09 J/m² lower, so the work of separation, the film's bare levels and the dipole are that film's. The field that carries the film's band edges to the interface in the joined cell is still fitted with the search's own film. Band edges are those of the unstrained bulk crystals in HSE06, plus any spin–orbit shift, lined up by the atoms' potentials in each slab's middle, and followed to the interface along any field there. The spin–orbit shifts of BiSe₂ are HSE06's own, on that build. They're how far the whole zone's edges move, against the mean potential, when the coupling is turned on. The spin–orbit shifts of BAs are from r²SCAN in VASP.", "check_against_measurements": {"summary": "The valence offsets were compared with published measurements on 103 pairs, whatever face was measured, and the conduction offsets on 40, many of them derived from measured gaps. They were 0.91 and 0.93 eV off (root mean square). Half of the valence offsets were within 0.38 eV, but 19 missed by over 1 eV, and the worst by 3.9 eV. Sorted afterwards, those with a face that is said to be made neutral by a partly filled plane, or with a warning of a field, did no better than predicting no change, and those with a gap of over 6 eV were about 1.2 eV off. The work and the dipole are unchecked. About a fifth of the library was added after this comparison: most of its magnets, ordered alloys and semimetals, every crystal of over 24 atoms, and those with Pr, Nd or a noble gas.", "properties": {"valence offset": {"bar": "missed, with a mean error in a change of 0.92 eV, against a bar of 0.35 and 1.76 for predicting no change", "least_change_taken_as_resolved": "0.95 eV"}, "conduction offset": {"bar": "missed, with a mean error in a change of 0.70 eV, against a bar of 0.35 and 1.42 for predicting no change", "least_change_taken_as_resolved": "0.95 eV"}}}, "known_limit": "Our DFT code often warns that a k-mesh, which is shifted off Γ, lacks the crystal's symmetry. For 107 bulk crystals with that warning, the HSE06 gaps were within 0.1 eV of VASP's. Its effect on the slabs is untested.", "warnings": ["Nothing tests how far the two crystals would react in time, or whether this interface could be grown. Other faces, endings or oxygen contents can give very different values."], "caution": "Some of these results are doubtful; see the notes after them.", "substrate": {"formula": "BAs", "space_group": "F-43m", "lattice_lengths_A": [4.78, 4.78, 4.78], "face": "(110)", "cells_in_the_ending": 1, "outer_planes_before_relaxing": "BAs, BAs at 1.7 Å", "on_the_relaxed_bare_face": "each element's outermost atom lies at a depth of 0.0 Å for As and 0.5 Å for B", "hse06_gap_eV": 1.75, "r2scan_rvv10_gap_without_spin_orbit_coupling_eV": 1.34, "spin_orbit_coupling_included": true, "bare_ionisation_energy_eV": 5.45, "bare_electron_affinity_eV": 3.7}, "film": {"formula": "BiSe2", "space_group": "C2/m", "lattice_lengths_A": [16.756, 4.162, 12.138], "face": "(100)", "cells_in_the_ending": 1, "outer_planes_before_relaxing": "BiSe, Se at 0.7 Å, Bi at 1.3 Å, Se at 1.7 Å", "on_the_relaxed_bare_face": "each element's outermost atom lies at a depth of 0.0 Å for Se and 0.9 Å for Bi", "note": "The lattice lengths are the unstrained crystal's, and the bare levels the strained film's.", "hse06_gap_eV": 0.7, "r2scan_rvv10_gap_without_spin_orbit_coupling_eV": 1.05, "spin_orbit_coupling_included": true, "bare_ionisation_energy_eV": 5.61, "bare_electron_affinity_eV": 4.91}, "fit": "2 cells of BiSe₂(100) on 6 of BAs(110), with [010] along [1-1-1], in 97.0 Å² and 264 atoms; the film is strained by −0.5% and −3.5% in the plane and +1.5% along its normal", "values": {"valence_offset_eV": 0.04, "conduction_offset_eV": -1.01, "work_of_separation_J_per_m2": 1.21, "shortest_distance_across_A": 2.04, "interface_dipole_eV": 0.2, "alignment": "between types I and II, as the two valence edges are nearly level"}, "standard_errors": {}, "definitions": {"valence_offset_eV": "The film's valence edge less the substrate's.", "conduction_offset_eV": "The film's conduction edge less the substrate's.", "work_of_separation_J_per_m2": "The energy to part the interface into two relaxed slabs, with the film still strained.", "shortest_distance_across_A": "The shortest distance between an atom of the substrate and one of the film.", "interface_dipole_eV": "How far joining raises the film's levels against the substrate's, from where a common vacuum level puts them."}, "search": ["the learned potential PET-MAD, with D3's dispersion, relaxed 32 placings, and has a work of separation of 1.32 J/m² for this one, against its own bare slabs", "BAs ends, before relaxing and in one cell of its face, in BAs, BAs at 1.7 Å", "BiSe₂ ends, before relaxing and in one cell of its face, in BiSe, Se at 0.7 Å, Bi at 1.3 Å, Se at 1.7 Å"], "other_endings": [], "bonding": "shortest distance across 2.04 Å (Se–B, the film's atom first); contacts within 1.17 times their covalent radii and 0.7 Å of both atoms' shortest: Se–B 4.1 per nm² at 2.04–2.14 Å, Bi–B 2.1 per nm² at 2.43–2.46 Å, Se–As 2.1 per nm² at 2.61–2.73 Å, Bi–As 4.1 per nm² at 2.85–3.12 Å", "structure": {"cell_A": [[6.761, 4.78, 0.0], [-6.761, 9.561, 0.0], [0.0, 0.0, 64.0]], "symbols": "B As B As B As B As B As B As B As B As B As B As B As B As B As B As B As B As B As B As B As B As B As B As B As B As B As B As B As B As B As B As B As B As B As B As B As B As B As B As B As B As B As B As B As B As B As B As B As B As B As B As B As B As B As B As B As B As B As B As B As B As B As B As B As B As B As B As B As B As B As B As B As B As B As B As B As B As B As B As B As B As B As B As B As B As Se Bi Se Bi Se Se Se Se Bi Se Bi Se Se Bi Se Bi Se Se Se Se Bi Se Bi Se Se Bi Se Bi Se Se Se Se Bi Se Bi Se Se Bi Se Bi Se Se Se Se Bi Se Bi Se Se Bi Se Bi Se Se Se Se Bi Se Bi Se Se Bi Se Bi Se Se Se Se Bi Se Bi Se Se Bi Se Bi Se Se Se Se Bi Se Bi Se Se Bi Se Bi Se Se Se Se Bi Se Bi Se", "substrate_atoms": 168, "positions_from_the_learned_potential_A": [[-1.69, 6.9, 7.43], [-3.38, 5.9, 6.91], [-3.38, 9.56, 8.73], [-1.69, 8.39, 8.75], [-1.69, 7.16, 10.45], [-3.38, 5.97, 10.44], [-3.38, 4.78, 12.13], [-1.69, 8.37, 12.13], [-1.69, 7.17, 13.82], [-3.38, 5.98, 13.82], [-3.38, 4.78, 15.51], [-1.69, 8.37, 15.51], [-1.69, 7.17, 17.2], [-3.38, 5.98, 17.2], [-3.38, 9.56, 18.89], [-1.69, 8.37, 18.89], [-1.69, 7.17, 20.58], [-3.38, 5.98, 20.58], [-3.38, 4.78, 22.27], [-1.69, 8.37, 22.27], [-1.69, 7.17, 23.96], [-3.38, 5.98, 23.96], [3.37, 9.57, 25.66], [-1.69, 8.37, 25.64], [-1.7, 7.15, 27.29], [-3.4, 5.98, 27.37], [3.37, 9.5, 29.03], [-1.65, 8.26, 28.99], [-1.69, 11.68, 7.43], [-3.38, 10.68, 6.91], [3.38, 4.78, 8.73], [5.07, 3.61, 8.75], [-1.69, 11.94, 10.45], [-3.38, 10.75, 10.44], [-3.38, 9.56, 12.13], [-1.69, 13.15, 12.13], [-1.69, 11.95, 13.82], [-3.38, 10.76, 13.82], [-3.38, 9.56, 15.51], [5.07, 3.59, 15.51], [-1.69, 11.95, 17.2], [-3.38, 10.76, 17.2], [3.38, 4.78, 18.89], [5.07, 3.59, 18.89], [-1.69, 11.95, 20.58], [-3.38, 10.76, 20.58], [-3.38, 9.56, 22.27], [5.07, 3.59, 22.27], [-1.69, 11.95, 23.96], [-3.38, 10.76, 23.96], [-3.37, 9.57, 25.65], [5.07, 3.59, 25.63], [-1.66, 12.04, 27.36], [-3.33, 10.77, 27.36], [-3.25, 9.54, 29.05], [5.13, 3.65, 29.1], [1.69, 2.12, 7.43], [-0.0, 1.12, 6.91], [-0.0, 4.78, 8.73], [1.69, 3.61, 8.75], [1.69, 2.38, 10.45], [0.0, 1.19, 10.44], [0.0, 0.0, 12.13], [1.69, 3.59, 12.13], [1.69, 2.39, 13.82], [0.0, 1.2, 13.82], [0.0, 0.0, 15.51], [1.69, 3.59, 15.51], [1.69, 2.39, 17.2], [0.0, 1.2, 17.2], [-0.0, 4.78, 18.89], [1.69, 3.59, 18.89], [1.69, 2.39, 20.58], [0.0, 1.2, 20.58], [0.0, 0.0, 22.27], [1.69, 3.59, 22.27], [1.69, 2.39, 23.96], [-0.0, 1.2, 23.96], [-0.01, 14.32, 25.62], [1.69, 3.59, 25.61], [1.68, 2.34, 27.23], [0.0, 1.18, 27.26], [0.12, 0.15, 29.02], [1.56, 3.51, 28.87], [1.69, 6.9, 7.43], [-0.0, 5.9, 6.91], [-0.0, 9.56, 8.73], [1.69, 8.39, 8.75], [1.69, 7.16, 10.45], [0.0, 5.97, 10.44], [0.0, 4.78, 12.13], [1.69, 8.37, 12.13], [1.69, 7.17, 13.82], [0.0, 5.98, 13.82], [0.0, 4.78, 15.51], [1.69, 8.37, 15.51], [1.69, 7.17, 17.2], [0.0, 5.98, 17.2], [0.0, 9.56, 18.89], [1.69, 8.37, 18.89], [1.69, 7.17, 20.58], [0.0, 5.98, 20.58], [0.0, 4.78, 22.27], [1.69, 8.37, 22.27], [1.69, 7.17, 23.96], [-0.0, 5.98, 23.96], [-0.01, 4.76, 25.62], [1.69, 8.37, 25.63], [1.67, 7.18, 27.29], [-0.01, 5.98, 27.27], [-0.03, 4.78, 28.95], [1.63, 8.33, 28.98], [1.69, 11.68, 7.43], [-0.0, 10.68, 6.91], [-0.0, 14.34, 8.73], [-5.07, 8.39, 8.75], [1.69, 11.94, 10.45], [0.0, 10.75, 10.44], [0.0, 9.56, 12.13], [-5.07, 8.37, 12.13], [-5.07, 7.17, 13.82], [0.0, 10.76, 13.82], [0.0, 9.56, 15.51], [-5.07, 8.37, 15.51], [1.69, 11.95, 17.2], [-0.0, 10.76, 17.2], [-0.0, 14.34, 18.89], [-5.07, 8.37, 18.89], [-5.07, 7.17, 20.58], [-0.0, 10.76, 20.58], [0.0, 9.56, 22.27], [-5.07, 8.37, 22.27], [-5.07, 7.17, 23.96], [-0.0, 10.76, 23.96], [-0.0, 9.57, 25.67], [-5.06, 8.38, 25.67], [-5.07, 7.19, 27.4], [-0.0, 10.81, 27.37], [-0.03, 9.52, 28.96], [-5.01, 8.45, 29.1], [5.07, 6.9, 7.43], [3.38, 5.9, 6.91], [3.38, 9.56, 8.73], [-1.69, 3.61, 8.75], [5.07, 7.16, 10.45], [3.38, 5.97, 10.44], [3.38, 4.78, 12.13], [-1.69, 3.59, 12.13], [-1.69, 2.39, 13.82], [3.38, 5.98, 13.82], [3.38, 4.78, 15.51], [-1.69, 3.59, 15.51], [5.07, 7.17, 17.2], [3.38, 5.98, 17.2], [3.38, 9.56, 18.89], [-1.69, 3.59, 18.89], [-1.69, 2.39, 20.58], [3.38, 5.98, 20.58], [3.38, 4.78, 22.27], [-1.69, 3.59, 22.27], [5.07, 7.17, 23.96], [3.38, 5.98, 23.96], [3.38, 4.78, 25.65], [-1.71, 3.57, 25.64], [5.07, 7.12, 27.33], [3.34, 5.95, 27.37], [3.34, 4.69, 29.09], [-1.7, 3.59, 28.95], [-2.71, 5.17, 57.09], [-3.53, 8.89, 56.37], [-4.17, 11.31, 55.88], [-0.66, 5.88, 55.3], [2.25, 5.33, 55.17], [-5.17, 7.58, 54.48], [-0.05, 8.58, 53.45], [-0.58, 2.13, 53.0], [2.26, 1.71, 52.6], [-0.45, 5.45, 51.85], [-1.96, 7.66, 51.31], [-5.24, 8.71, 51.11], [1.51, 2.73, 50.12], [1.6, 6.17, 49.92], [-3.28, 5.95, 49.35], [-6.03, 9.81, 48.72], [-3.18, 9.35, 48.37], [-0.22, 5.19, 47.75], [1.01, 3.44, 46.73], [-2.79, 8.84, 46.1], [-3.32, 5.99, 45.75], [-2.69, 12.24, 45.13], [-0.81, 2.46, 44.56], [-0.72, 5.9, 44.36], [-4.11, 7.08, 43.36], [-4.01, 10.53, 43.17], [1.24, 3.14, 42.6], [-1.5, 6.99, 41.97], [1.34, 6.53, 41.62], [-5.83, 9.55, 40.99], [-1.22, 10.19, 39.98], [-1.64, 3.64, 39.35], [1.2, 3.17, 39.0], [-1.54, 7.04, 38.37], [-3.05, 9.21, 37.81], [0.43, 0.7, 37.61], [0.42, 4.27, 36.61], [0.51, 7.71, 36.41], [-4.42, 7.49, 35.88], [-0.31, 1.73, 35.22], [-4.26, 10.9, 34.59], [-1.28, 6.56, 34.19], [-0.16, 4.66, 33.3], [-3.34, 9.38, 33.04], [1.51, 12.15, 31.73], [0.71, 1.65, 30.45], [4.67, 7.73, 31.71], [-3.05, 5.51, 30.89], [0.67, 7.56, 57.09], [-0.15, 11.28, 56.37], [-0.79, 13.7, 55.88], [2.72, 8.27, 55.3], [-1.13, 2.94, 55.17], [-1.79, 9.97, 54.48], [-3.43, 6.19, 53.45], [2.8, 4.52, 53.0], [5.64, 4.1, 52.6], [2.93, 7.84, 51.85], [1.42, 10.05, 51.31], [-1.86, 11.1, 51.11], [4.89, 5.12, 50.12], [-1.78, 3.78, 49.92], [0.1, 8.34, 49.35], [-2.65, 12.2, 48.72], [0.2, 11.74, 48.37], [3.16, 7.58, 47.75], [4.39, 5.83, 46.73], [0.59, 11.23, 46.1], [0.06, 8.38, 45.75], [-6.07, 9.85, 45.13], [2.57, 4.85, 44.56], [2.66, 8.29, 44.36], [-0.73, 9.47, 43.36], [-0.63, 12.92, 43.17], [4.62, 5.53, 42.6], [1.88, 9.38, 41.97], [-2.04, 4.14, 41.62], [-2.45, 11.94, 40.99], [-4.6, 7.8, 39.98], [1.74, 6.03, 39.35], [4.58, 5.56, 39.0], [1.84, 9.43, 38.37], [0.33, 11.6, 37.81], [3.81, 3.09, 37.61], [3.8, 6.66, 36.61], [-2.87, 5.32, 36.41], [-1.06, 9.89, 35.9], [3.06, 4.27, 35.25], [-0.87, 13.35, 34.56], [1.95, 9.36, 34.37], [2.52, 7.29, 33.47], [5.99, 4.24, 32.24], [-2.85, 11.12, 30.89], [2.96, 5.45, 30.93], [0.28, 6.46, 30.77], [-0.26, 10.15, 30.91]], "relaxed_positions_A": [[-1.69, 6.9, 7.43], [-3.38, 5.9, 6.91], [-3.38, 9.56, 8.73], [-1.69, 8.39, 8.75], [-1.69, 7.16, 10.45], [-3.38, 5.97, 10.44], [-3.38, 4.78, 12.13], [-1.69, 8.37, 12.13], [-1.69, 7.17, 13.82], [-3.38, 5.98, 13.82], [-3.38, 4.78, 15.51], [-1.69, 8.37, 15.51], [-1.69, 7.17, 17.2], [-3.38, 5.98, 17.2], [-3.38, 9.56, 18.89], [-1.69, 8.37, 18.89], [-1.69, 7.17, 20.58], [-3.38, 5.98, 20.58], [-3.38, 4.78, 22.27], [-1.69, 8.37, 22.27], [-1.69, 7.17, 23.96], [-3.38, 5.98, 23.96], [3.37, 9.57, 25.66], [-1.7, 8.38, 25.64], [-1.7, 7.15, 27.28], [-3.39, 5.98, 27.37], [3.41, 9.5, 29.04], [-1.68, 8.24, 29.0], [-1.69, 11.68, 7.43], [-3.38, 10.68, 6.91], [3.38, 4.78, 8.73], [5.07, 3.61, 8.75], [-1.69, 11.94, 10.45], [-3.38, 10.75, 10.44], [-3.38, 9.56, 12.13], [-1.69, 13.15, 12.13], [-1.69, 11.95, 13.82], [-3.38, 10.76, 13.82], [-3.38, 9.56, 15.51], [5.07, 3.59, 15.51], [-1.69, 11.95, 17.2], [-3.38, 10.76, 17.2], [3.38, 4.78, 18.89], [5.07, 3.59, 18.89], [-1.69, 11.95, 20.58], [-3.38, 10.76, 20.58], [-3.38, 9.56, 22.27], [5.07, 3.59, 22.27], [-1.69, 11.95, 23.96], [-3.38, 10.76, 23.96], [-3.37, 9.59, 25.67], [5.08, 3.57, 25.66], [-1.68, 12.05, 27.45], [-3.35, 10.79, 27.4], [-3.29, 9.54, 29.09], [5.07, 3.76, 29.2], [1.69, 2.12, 7.43], [-0.0, 1.12, 6.91], [-0.0, 4.78, 8.73], [1.69, 3.61, 8.75], [1.69, 2.38, 10.45], [0.0, 1.19, 10.44], [0.0, 0.0, 12.13], [1.69, 3.59, 12.13], [1.69, 2.39, 13.82], [0.0, 1.2, 13.82], [0.0, 0.0, 15.51], [1.69, 3.59, 15.51], [1.69, 2.39, 17.2], [0.0, 1.2, 17.2], [0.0, 4.78, 18.89], [1.69, 3.59, 18.89], [1.69, 2.39, 20.58], [0.0, 1.2, 20.58], [0.0, 0.0, 22.27], [1.69, 3.59, 22.27], [1.69, 2.39, 23.96], [0.0, 1.2, 23.96], [0.0, 14.32, 25.63], [1.7, 3.59, 25.61], [1.67, 2.39, 27.28], [0.01, 1.21, 27.27], [0.1, 0.19, 29.04], [1.54, 3.6, 28.93], [1.69, 6.9, 7.43], [-0.0, 5.9, 6.91], [-0.0, 9.56, 8.73], [1.69, 8.39, 8.75], [1.69, 7.16, 10.45], [0.0, 5.97, 10.44], [0.0, 4.78, 12.13], [1.69, 8.37, 12.13], [1.69, 7.17, 13.82], [0.0, 5.98, 13.82], [0.0, 4.78, 15.51], [1.69, 8.37, 15.51], [1.69, 7.17, 17.2], [0.0, 5.98, 17.2], [0.0, 9.56, 18.89], [1.69, 8.37, 18.89], [1.69, 7.17, 20.58], [0.0, 5.98, 20.58], [0.0, 4.78, 22.27], [1.69, 8.37, 22.27], [1.69, 7.17, 23.96], [0.0, 5.98, 23.96], [-0.0, 4.76, 25.63], [1.68, 8.39, 25.62], [1.68, 7.15, 27.26], [-0.02, 5.98, 27.28], [-0.12, 4.81, 28.97], [1.75, 8.31, 28.93], [1.69, 11.68, 7.43], [-0.0, 10.68, 6.91], [-0.0, 14.34, 8.73], [-5.07, 8.39, 8.75], [1.69, 11.94, 10.45], [0.0, 10.75, 10.44], [0.0, 9.56, 12.13], [-5.07, 8.37, 12.13], [-5.07, 7.17, 13.82], [0.0, 10.76, 13.82], [0.0, 9.56, 15.51], [-5.07, 8.37, 15.51], [1.69, 11.95, 17.2], [0.0, 10.76, 17.2], [0.0, 14.34, 18.89], [-5.07, 8.37, 18.89], [-5.07, 7.17, 20.58], [0.0, 10.76, 20.58], [0.0, 9.56, 22.27], [-5.07, 8.37, 22.27], [-5.07, 7.17, 23.96], [0.0, 10.76, 23.96], [-0.01, 9.59, 25.69], [-5.06, 8.37, 25.68], [-5.07, 7.18, 27.43], [0.01, 10.77, 27.44], [-0.03, 9.44, 29.11], [-5.05, 8.46, 29.11], [5.07, 6.9, 7.43], [3.38, 5.9, 6.91], [3.38, 9.56, 8.73], [-1.69, 3.61, 8.75], [5.07, 7.16, 10.45], [3.38, 5.97, 10.44], [3.38, 4.78, 12.13], [-1.69, 3.59, 12.13], [-1.69, 2.39, 13.82], [3.38, 5.98, 13.82], [3.38, 4.78, 15.51], [-1.69, 3.59, 15.51], [5.07, 7.17, 17.2], [3.38, 5.98, 17.2], [3.38, 9.56, 18.89], [-1.69, 3.59, 18.89], [-1.69, 2.39, 20.58], [3.38, 5.98, 20.58], [3.38, 4.78, 22.27], [-1.69, 3.59, 22.27], [5.07, 7.17, 23.96], [3.38, 5.98, 23.96], [3.39, 4.75, 25.62], [-1.71, 3.58, 25.64], [5.06, 7.13, 27.3], [3.35, 5.95, 27.26], [3.26, 4.85, 29.04], [-1.7, 3.54, 28.96], [-2.63, 5.07, 57.22], [-3.44, 8.79, 56.5], [-4.08, 11.22, 56.01], [-0.57, 5.78, 55.43], [2.34, 5.23, 55.3], [-5.08, 7.48, 54.61], [0.03, 8.49, 53.58], [-0.49, 2.03, 53.13], [2.34, 1.61, 52.73], [-0.37, 5.35, 51.98], [-1.87, 7.57, 51.44], [-5.16, 8.62, 51.24], [1.59, 2.63, 50.25], [1.69, 6.07, 50.05], [-3.2, 5.85, 49.48], [-5.94, 9.71, 48.85], [-3.1, 9.25, 48.5], [-0.13, 5.09, 47.88], [1.1, 3.34, 46.86], [-2.7, 8.74, 46.23], [-3.24, 5.89, 45.88], [-2.6, 12.14, 45.26], [-0.73, 2.36, 44.69], [-0.63, 5.8, 44.49], [-4.02, 6.98, 43.49], [-3.93, 10.43, 43.3], [1.32, 3.04, 42.73], [-1.42, 6.89, 42.1], [1.43, 6.43, 41.75], [-5.75, 9.45, 41.12], [-1.14, 10.09, 40.11], [-1.56, 3.54, 39.48], [1.29, 3.07, 39.13], [-1.46, 6.94, 38.5], [-2.97, 9.11, 37.94], [0.51, 0.6, 37.74], [0.5, 4.17, 36.74], [0.6, 7.62, 36.54], [-4.32, 7.4, 36.0], [-0.23, 1.65, 35.37], [-4.17, 10.8, 34.77], [-1.23, 6.42, 34.3], [-0.1, 4.56, 33.31], [-3.36, 9.34, 33.1], [1.36, 12.28, 31.78], [0.7, 1.67, 30.47], [4.85, 7.57, 31.81], [-3.2, 5.43, 30.98], [0.75, 7.46, 57.22], [-0.06, 11.18, 56.5], [-0.7, 13.61, 56.01], [2.81, 8.17, 55.43], [-1.04, 2.84, 55.3], [-1.7, 9.87, 54.61], [-3.35, 6.1, 53.58], [2.89, 4.42, 53.13], [5.72, 4.0, 52.73], [3.01, 7.74, 51.98], [1.51, 9.96, 51.44], [-1.78, 11.01, 51.24], [4.97, 5.02, 50.25], [-1.69, 3.68, 50.05], [0.18, 8.24, 49.48], [-2.56, 12.1, 48.85], [0.28, 11.64, 48.5], [3.25, 7.48, 47.88], [4.48, 5.73, 46.86], [0.68, 11.13, 46.23], [0.14, 8.28, 45.88], [-5.98, 9.75, 45.26], [2.65, 4.75, 44.69], [2.75, 8.19, 44.49], [-0.64, 9.38, 43.49], [-0.55, 12.82, 43.3], [4.7, 5.43, 42.73], [1.96, 9.29, 42.1], [-1.95, 4.04, 41.75], [-2.37, 11.84, 41.12], [-4.52, 7.7, 40.11], [1.82, 5.93, 39.48], [4.67, 5.46, 39.13], [1.92, 9.33, 38.5], [0.41, 11.5, 37.94], [3.89, 2.99, 37.74], [3.88, 6.56, 36.74], [-2.78, 5.22, 36.54], [-0.98, 9.78, 36.02], [3.14, 4.19, 35.41], [-0.81, 13.27, 34.67], [2.08, 9.19, 34.48], [2.7, 7.13, 33.56], [5.74, 4.15, 32.33], [-2.95, 11.07, 30.95], [2.65, 6.21, 30.43], [-0.53, 6.33, 30.86], [-0.26, 10.1, 31.03]], "largest_force_eV_per_A": 0.047}, "notes_on_the_results": {"warnings": ["Alone, the slab of BiSe₂ has states deep in its gap, as a face that isn't fully reconstructed does. Its bare levels, the dipole and the work may therefore be far from a real surface's, and so may the line-up where the crystals hardly bond.", "The joined cell has rearranged, moving an atom of Se in BiSe₂ by 4.0 Å, and another search could end elsewhere.", "Alone, the slab of BiSe₂ has rearranged, moving an atom of Bi by 3.8 Å. Its bare levels are that slab's, and the work is measured against it.", "The joined cell is the search's own, and wasn't started again from the lower bare film, so it may not be the lowest. A lower one would have a higher work, and could have another line-up and dipole.", "The comparison with measurements had each search's own bare slabs and joined cell, so it doesn't test a work that is found this way.", "The comparison with measurements had no search of the whole zone, and took every spin–orbit shift from r²SCAN, so it doesn't test how the edges of BiSe₂ are found here."]}, "run_times": ["structure search with the learned potential PET-MAD and D3 (264 atoms): 814 s on 16 vCPUs (AMD EPYC).", "r²SCAN+rVV10 potentials and edges of a bulk crystal in our DFT code, 2 runs (2 to 12 atoms): 4 to 14 s each on 16 vCPUs (AMD EPYC).", "HSE06 band edges of a bulk crystal in our DFT code, 2 runs (2 to 12 atoms): 8 to 15 s each on 16 vCPUs (AMD EPYC, Intel Xeon).", "r²SCAN+rVV10 relaxation of a slab in our DFT code, 5 runs (96 to 264 atoms): 183 to 4,016 s each on 16 vCPUs (AMD EPYC, Intel Xeon).", "r²SCAN+rVV10 single point of a slab in our DFT code, 3 runs (96 to 264 atoms): 151 to 1,477 s each on 16 vCPUs (AMD EPYC, Intel Xeon).", "r²SCAN+rVV10 relaxation of the film that starts from the table's slab in our DFT code (96 atoms): 135 s on 16 vCPUs (Intel Xeon).", "r²SCAN+rVV10 single point of the film that starts from the table's slab in our DFT code (96 atoms): 101 s on 16 vCPUs (Intel Xeon).", "HSE06 band edges of BAs, at listed points and over the zone, in our DFT code (2 atoms): 9 s on 16 vCPUs (AMD EPYC).", "HSE06 band edges of BiSe₂, at listed points and over the zone, in our DFT code (12 atoms): 23 s on 16 vCPUs (AMD EPYC).", "HSE06 band edges of BiSe₂ over the zone, without and with spin–orbit coupling, each started from r²SCAN, in our DFT code (12 atoms): 514 s on 16 vCPUs (Intel Xeon)."]}